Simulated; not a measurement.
{"series": "Diffusion of W in place of Al, with one Al vacancy, along grain boundaries of Al3Sc (L12)", "what_changes": "the boundary", "about": "These values are gathered from the members' own records, and the series may have further members that aren't given here. A pair of members is compared in the methods that have both. The methods disagree on it if two put it in opposite orders, each by more than any stated margin, and it's otherwise too close to tell if one is within that margin. Signs are counted likewise. A percentage is null where the mean size is within the margin. Agreement between methods doesn't show that they're right.", "quantities": [{"quantity": "migration barrier in the easiest direction, in eV", "methods_and_checks": ["r²SCAN forms and saddles in the DFT code, from a learned potential's search, with the other methods as single points on those structures, scaled to their own lattices. They're at 0 K, with one defect in a small periodic cell. Each migration barrier counts from the lowest state in its own cell, so a boundary that binds the mover can have a higher one than the crystal and still carry more. A migration barrier leaves out the cost of forming the defect. Antisites weren't sought beside a guest, while one of the host's own defects stands for any small group that was found with that atom less or more. Too few measurements could be compared to pass or fail our migration barriers in conducting compounds. The mean error of r²SCAN was 1.56 eV for 3 loosely measured activation energies of guests in films of TiN (205% of their size, with all of ours too high). Such measurements disagree widely, and a film may have open gaps between its grains."], "members": [{"member": "Σ5 (210)[001] symmetric tilt boundary", "r²SCAN": 1.57, "PBEsol": 1.41, "RPBE": 1.37}, {"member": "Σ3 (112)[1-10] symmetric tilt boundary", "r²SCAN": 2.62, "PBEsol": 2.29, "RPBE": 2.17}, {"member": "Σ5 (310)[001] symmetric tilt boundary", "r²SCAN": 3.05, "PBEsol": 2.86, "RPBE": 2.75}], "agreement": {"margin": 0.05, "all methods": {"on_each_member's_sign": {"agree": 3, "disagree": 0}, "on_each_pair's_order": {"agree": 3, "disagree": 0}}, "PBEsol against r²SCAN": {"on_each_member's_sign": {"agree": 3, "disagree": 0}, "on_each_pair's_order": {"agree": 3, "disagree": 0}, "mean_difference": -0.227, "mean_absolute_difference_as_percent_of_the_mean_size": 9.4, "mean_absolute_difference_in_changes_between_members_as_percent_of_their_mean_size": 11.5}, "RPBE against r²SCAN": {"on_each_member's_sign": {"agree": 3, "disagree": 0}, "on_each_pair's_order": {"agree": 3, "disagree": 0}, "mean_difference": -0.317, "mean_absolute_difference_as_percent_of_the_mean_size": 13.1, "mean_absolute_difference_in_changes_between_members_as_percent_of_their_mean_size": 16.9}}}, {"quantity": "segregation energy of the lowest state, in eV (negative where it's bound)", "methods_and_checks": ["r²SCAN forms and saddles in the DFT code, from a learned potential's search, with the other methods as single points on those structures, scaled to their own lattices. They're at 0 K, with one defect in a small periodic cell. Each migration barrier counts from the lowest state in its own cell, so a boundary that binds the mover can have a higher one than the crystal and still carry more. A migration barrier leaves out the cost of forming the defect. Antisites weren't sought beside a guest, while one of the host's own defects stands for any small group that was found with that atom less or more. Too few measurements could be compared to pass or fail our migration barriers in conducting compounds. The mean error of r²SCAN was 1.56 eV for 3 loosely measured activation energies of guests in films of TiN (205% of their size, with all of ours too high). Such measurements disagree widely, and a film may have open gaps between its grains. "], "members": [{"member": "Σ5 (210)[001] symmetric tilt boundary", "r²SCAN": -1.33, "PBEsol": -1.32, "RPBE": -1.14}, {"member": "Σ3 (112)[1-10] symmetric tilt boundary", "r²SCAN": -1.35, "PBEsol": -1.1, "RPBE": -0.99}, {"member": "Σ5 (310)[001] symmetric tilt boundary", "r²SCAN": -2.57, "PBEsol": -2.46, "RPBE": -2.24}], "agreement": {"margin": 0.05, "all methods": {"on_each_member's_sign": {"agree": 3, "disagree": 0}, "on_each_pair's_order": {"agree": 2, "disagree": 0, "too_close_to_tell": 1}}, "PBEsol against r²SCAN": {"on_each_member's_sign": {"agree": 3, "disagree": 0}, "on_each_pair's_order": {"agree": 2, "disagree": 0, "too_close_to_tell": 1}, "mean_difference": 0.123, "mean_absolute_difference_as_percent_of_the_mean_size": 7.0, "mean_absolute_difference_in_changes_between_members_as_percent_of_their_mean_size": 19.4}, "RPBE against r²SCAN": {"on_each_member's_sign": {"agree": 3, "disagree": 0}, "on_each_pair's_order": {"agree": 2, "disagree": 0, "too_close_to_tell": 1}, "mean_difference": 0.293, "mean_absolute_difference_as_percent_of_the_mean_size": 16.8, "mean_absolute_difference_in_changes_between_members_as_percent_of_their_mean_size": 13.7}}}, {"quantity": "migration barrier in the easiest direction less the perfect crystal's, in eV", "methods_and_checks": ["r²SCAN forms and saddles in the DFT code, from a learned potential's search, with the other methods as single points on those structures, scaled to their own lattices. They're at 0 K, with one defect in a small periodic cell. Each migration barrier counts from the lowest state in its own cell, so a boundary that binds the mover can have a higher one than the crystal and still carry more. A migration barrier leaves out the cost of forming the defect. Antisites weren't sought beside a guest, while one of the host's own defects stands for any small group that was found with that atom less or more. Too few measurements could be compared to pass or fail our migration barriers in conducting compounds. The mean error of r²SCAN was 1.56 eV for 3 loosely measured activation energies of guests in films of TiN (205% of their size, with all of ours too high). Such measurements disagree widely, and a film may have open gaps between its grains."], "members": [{"member": "Σ5 (210)[001] symmetric tilt boundary", "r²SCAN": -0.76, "PBEsol": -0.82, "RPBE": -0.8}, {"member": "Σ3 (112)[1-10] symmetric tilt boundary", "r²SCAN": 0.28, "PBEsol": 0.07, "RPBE": -0.01}, {"member": "Σ5 (310)[001] symmetric tilt boundary", "r²SCAN": 0.72, "PBEsol": 0.63, "RPBE": 0.57}], "agreement": {"margin": 0.05, "all methods": {"on_each_member's_sign": {"agree": 2, "disagree": 0, "too_close_to_tell": 1}, "on_each_pair's_order": {"agree": 3, "disagree": 0}}, "PBEsol against r²SCAN": {"on_each_member's_sign": {"agree": 3, "disagree": 0}, "on_each_pair's_order": {"agree": 3, "disagree": 0}, "mean_difference": -0.12, "mean_absolute_difference_as_percent_of_the_mean_size": 20.5, "mean_absolute_difference_in_changes_between_members_as_percent_of_their_mean_size": 10.1}, "RPBE against r²SCAN": {"on_each_member's_sign": {"agree": 2, "disagree": 0, "too_close_to_tell": 1}, "on_each_pair's_order": {"agree": 3, "disagree": 0}, "mean_difference": -0.16, "mean_absolute_difference_as_percent_of_the_mean_size": 27.3, "mean_absolute_difference_in_changes_between_members_as_percent_of_their_mean_size": 16.9}}}, {"quantity": "activation energy of that mover's dilute flux in the easiest direction less the perfect crystal's, in eV (with the segregation energy counted)", "methods_and_checks": ["r²SCAN forms and saddles in the DFT code, from a learned potential's search, with the other methods as single points on those structures, scaled to their own lattices. They're at 0 K, with one defect in a small periodic cell. Each migration barrier counts from the lowest state in its own cell, so a boundary that binds the mover can have a higher one than the crystal and still carry more. A migration barrier leaves out the cost of forming the defect. Antisites weren't sought beside a guest, while one of the host's own defects stands for any small group that was found with that atom less or more. Too few measurements could be compared to pass or fail our migration barriers in conducting compounds. The mean error of r²SCAN was 1.56 eV for 3 loosely measured activation energies of guests in films of TiN (205% of their size, with all of ours too high). Such measurements disagree widely, and a film may have open gaps between its grains. "], "members": [{"member": "Σ5 (210)[001] symmetric tilt boundary", "r²SCAN": -2.09, "PBEsol": -2.14, "RPBE": -1.95}, {"member": "Σ3 (112)[1-10] symmetric tilt boundary", "r²SCAN": -1.07, "PBEsol": -1.03, "RPBE": -0.99}, {"member": "Σ5 (310)[001] symmetric tilt boundary", "r²SCAN": -1.86, "PBEsol": -1.83, "RPBE": -1.66}], "agreement": {"margin": 0.05, "all methods": {"on_each_member's_sign": {"agree": 3, "disagree": 0}, "on_each_pair's_order": {"agree": 3, "disagree": 0}}, "PBEsol against r²SCAN": {"on_each_member's_sign": {"agree": 3, "disagree": 0}, "on_each_pair's_order": {"agree": 3, "disagree": 0}, "mean_difference": 0.00667, "mean_absolute_difference_as_percent_of_the_mean_size": 2.4, "mean_absolute_difference_in_changes_between_members_as_percent_of_their_mean_size": 8.8}, "RPBE against r²SCAN": {"on_each_member's_sign": {"agree": 3, "disagree": 0}, "on_each_pair's_order": {"agree": 3, "disagree": 0}, "mean_difference": 0.14, "mean_absolute_difference_as_percent_of_the_mean_size": 8.4, "mean_absolute_difference_in_changes_between_members_as_percent_of_their_mean_size": 11.8}}}]}